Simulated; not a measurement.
{"title": "Ordered monolayers of R–COOH (R = ethyl) on bare Al(111)", "method": "Plane-wave PAW DFT in VASP 6.6.1, at 0 K with no vibrations. rev-vdW-DF2 relaxed the structures, and r²SCAN+rVV10, optB88-vdW and BEEF-vdW are single points on those. The three vdW-DFs use VASP's recommended PAW datasets at 500 eV, and r²SCAN+rVV10 harder ones at 600 eV. The single points have real-space projectors, a dipole correction and on a metal a finer mesh of k-points than the relaxations. Smearing is Gaussian, of 0.15 eV on a metal and otherwise 0.03, and energies are extrapolated to none. At each density, rigid molecules with extended chains were packed from random starts, the learned potential PET-MAD-S with D3 relaxed and varied the best of those, and DFT relaxed the lowest few. The free molecule is the lowest of up to four conformers, with its chain extended.", "known_errors": "This kind of calculation missed our marks against measured monolayers, each of which was compared at its measured density, or else at the one with the lowest energy per molecule. For 33 layers the change of work function was off by 0.5 to 0.6 eV (69 to 87%, by the functional), mostly too negative, which is about as poor as guessing one value. Only 8 of those were measured from a clean face, and there rev-vdW-DF2 was off by 0.4 eV (56%). The tilts of 22 were off by 23° (109%), mostly too large. The thicknesses of 13 were off by 18%, and the densities of 18 by 19%, both mostly too small. The energies are unchecked. A second, harder search of 55 random layers found a packing over 0.1 eV lower for 3 of them, by up to 0.3 eV (16%). It moved their changes of work function, which depend strongly on the packing, by about 0.14 eV (12%) on average, and by up to 1.6 eV. Finer k-points moved 16 layers' energies by at most 0.02 eV (0.3% on average). The layer is a perfect crystal with at most three molecules in its cell, on a flat face. So small a cell can space the heads unevenly, which overstates a layer's crowding. A real layer has disordered chains, domains and pinholes, and may rebuild the face, as thiolates do on Cu, Ag and Au by binding adatoms. The search started from the stated form of the head, with acidic protons free to move, so another form may be lower. No barrier to forming the layer, or to its falling apart, was calculated. The energies leave out the entropy that a gas loses on binding, and any solvent, so they don't by themselves say which density forms. ", "face": {"name": "bare Al(111)", "made": "The slab was cut from the bulk crystal, with 4 atomic layers. The lowest 2 are held at the bulk's places. It keeps the lattice constants of r²SCAN+rVV10, and was relaxed again in each layer's own cell.", "known_error": "This slab is thin: in single points with six more planes, three layers bound 0.05 to 0.14 eV (3 to 4%) more weakly, and their changes of work function were up to 0.1 eV (8%) more negative."}, "molecule": {"formula": "C₃H₆O₂", "smiles": "OC(=O)CC", "R": "ethyl"}, "equation": "R–COOH → RCOO* + ½ H₂", "notation": "* marks what is on the face, and a negative energy is downhill from the clean face and the gas. A tilt is from the face's normal, and the thickness runs from the clean face's highest atom to each molecule's highest, both other than H, and is averaged over the cell's molecules. The change of work function is that of the vacuum level over the face, against that under the slab.", "layers": [{"molecules_per_nm²": 4.84, "area_per_molecule_Å²": 20.7, "molecules_in_the_cell": 1, "k_points": "10×10", "energy_of_the_equation_per_molecule_eV": {"rev-vdW-DF2": -1.94, "r²SCAN+rVV10": -1.98, "optB88-vdW": -2.15, "BEEF-vdW": -1.76}, "energy_per_area_in_rev-vdW-DF2_eV_per_nm²": -9.4, "change_of_work_function_eV": {"rev-vdW-DF2": -1.74, "r²SCAN+rVV10": -1.9, "optB88-vdW": -1.69, "BEEF-vdW": -1.66}, "work_function_of_the_clean_slab_eV": {"rev-vdW-DF2": 4.29, "r²SCAN+rVV10": 4.2, "optB88-vdW": 4.26, "BEEF-vdW": 4.32}, "thickness_Å": 4.1, "each_molecule's_bonds_to_the_face_Å": ["O–Al 1.93, O–Al 1.93"], "packings_relaxed_with_the_potential": 50, "DFT's_other_packings_above_it_eV_per_molecule": [0.06]}, {"molecules_per_nm²": 4.15, "area_per_molecule_Å²": 24.1, "molecules_in_the_cell": 2, "k_points": "4×9", "energy_of_the_equation_per_molecule_eV": {"rev-vdW-DF2": -1.92, "r²SCAN+rVV10": -1.92, "optB88-vdW": -2.12, "BEEF-vdW": -1.77}, "energy_per_area_in_rev-vdW-DF2_eV_per_nm²": -8.0, "change_of_work_function_eV": {"rev-vdW-DF2": -1.62, "r²SCAN+rVV10": -1.78, "optB88-vdW": -1.58, "BEEF-vdW": -1.54}, "work_function_of_the_clean_slab_eV": {"rev-vdW-DF2": 4.23, "r²SCAN+rVV10": 4.15, "optB88-vdW": 4.21, "BEEF-vdW": 4.27}, "thickness_Å": 4.4, "each_molecule's_bonds_to_the_face_Å": ["O–Al 1.93, O–Al 1.94", "O–Al 1.92, O–Al 1.93"], "packings_relaxed_with_the_potential": 80, "DFT's_other_packings_above_it_eV_per_molecule": [0.03, 0.05]}, {"molecules_per_nm²": 3.63, "area_per_molecule_Å²": 27.6, "molecules_in_the_cell": 1, "k_points": "8×8", "energy_of_the_equation_per_molecule_eV": {"rev-vdW-DF2": -1.89, "r²SCAN+rVV10": -1.9, "optB88-vdW": -2.07, "BEEF-vdW": -1.76}, "energy_per_area_in_rev-vdW-DF2_eV_per_nm²": -6.9, "change_of_work_function_eV": {"rev-vdW-DF2": -1.61, "r²SCAN+rVV10": -1.77, "optB88-vdW": -1.58, "BEEF-vdW": -1.51}, "work_function_of_the_clean_slab_eV": {"rev-vdW-DF2": 4.25, "r²SCAN+rVV10": 4.17, "optB88-vdW": 4.23, "BEEF-vdW": 4.29}, "thickness_Å": 4.8, "each_molecule's_bonds_to_the_face_Å": ["O–Al 1.92, O–Al 1.92"], "packings_relaxed_with_the_potential": 57, "DFT's_other_packings_above_it_eV_per_molecule": [0.0, 0.03]}], "between_the_densities": {"molecules_per_nm²_with_the_lowest_energy_per_molecule": {"rev-vdW-DF2": 4.84, "r²SCAN+rVV10": 4.84, "optB88-vdW": 4.84, "BEEF-vdW": 4.15}, "one_density_is_within_0.05_eV_of_the_lowest_in_every_method": true, "energy_of_each_added_molecule_eV": {"from 3.63 to 4.15 per nm²": {"rev-vdW-DF2": -2.1, "r²SCAN+rVV10": -2.1, "optB88-vdW": -2.5, "BEEF-vdW": -1.8}, "from 4.15 to 4.84 per nm²": {"rev-vdW-DF2": -2.1, "r²SCAN+rVV10": -2.3, "optB88-vdW": -2.3, "BEEF-vdW": -1.7}}, "note": "An added molecule's energy is a small difference between two layers, which magnifies their errors several times."}, "structure_of_one_layer": {"molecules_per_nm²": 4.84, "cell_Å": [[-4.23, -2.442, 0.0], [0.0, -4.885, 0.0], [0.0, 0.0, 30.0]], "atoms_Å": ["Al -2.82 -3.26 1.00 held", "Al -1.41 -4.07 3.30 held", "Al -0.03 0.01 5.70", "Al -2.82 -3.23 7.91", "Al -1.41 -0.81 1.00 held", "Al 0.00 -1.63 3.30 held", "Al -2.82 -4.94 5.76", "Al -1.40 -0.80 8.24", "Al 0.00 -3.26 1.00 held", "Al -2.82 -1.63 3.30 held", "Al -1.38 -2.43 5.70", "Al -0.01 -3.24 8.24", "O -3.95 -0.73 10.14", "C -2.82 -0.63 10.74", "O -1.69 -0.73 10.14", "C -2.81 -0.25 12.19", "C -2.81 1.29 12.28", "H -1.92 -0.66 12.67", "H -3.71 -0.66 12.68", "H -2.80 1.61 13.33", "H -1.92 1.70 11.78", "H -3.70 1.70 11.79"]}, "run_times": ["rev-vdW-DF2 relaxation of a molecule in VASP, with the learned potential PET-MAD-S choosing the steps, 2 runs (11 atoms): 170 to 171 s each on 32 vCPUs (AMD EPYC, Intel Xeon).", "single points of a molecule in VASP, in rev-vdW-DF2, optB88-vdW, BEEF-vdW (11 atoms): 216 s on 32 vCPUs (AMD EPYC).", "single points of a molecule in VASP, in r²SCAN+rVV10 (11 atoms): 245 s on 32 vCPUs (AMD EPYC).", "rev-vdW-DF2 relaxation of a molecule in VASP, with the learned potential PET-MAD-S choosing the steps (2 atoms): 160 s on 8 vCPUs (AMD EPYC).", "single points of a molecule in VASP, in rev-vdW-DF2, optB88-vdW, BEEF-vdW (2 atoms): 206 s on 8 vCPUs (AMD EPYC).", "single points of a molecule in VASP, in r²SCAN+rVV10 (2 atoms): 183 s on 8 vCPUs (AMD EPYC).", "search over packings with the learned potential PET-MAD-S and D3, 2 runs (22 to 26 atoms): 127 to 199 s each on 16 vCPUs (AMD EPYC, Intel Xeon).", "rev-vdW-DF2 relaxation in VASP, with the learned potential PET-MAD-S choosing the steps, 16 runs (12 to 48 atoms): 305 to 953 s each on 16 vCPUs (AMD EPYC, Intel Xeon).", "single points in VASP, in rev-vdW-DF2, optB88-vdW, BEEF-vdW, 10 runs (12 to 48 atoms): 315 to 1,172 s each on 16 vCPUs (AMD EPYC, Intel Xeon).", "single points in VASP, in r²SCAN+rVV10, 6 runs (12 to 48 atoms): 421 to 1,319 s each on 32 vCPUs (AMD EPYC).", "single points in VASP, in rev-vdW-DF2, with spin, 3 runs (22 to 48 atoms): 333 to 409 s each on 16 vCPUs (AMD EPYC, Intel Xeon).", "search over packings with the learned potential PET-MAD-S and D3 (48 atoms): 361 s on 32 vCPUs (AMD EPYC)."]}